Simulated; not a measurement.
{"series": "Selective deposition: AlMe₂(OiPr) [isopropoxodimethylaluminium] on a layer of Hacac [acetylacetone (enol)] on each surface", "what_changes": "the surface", "about": "These values are gathered from the members' own records, and the series may have further members that aren't given here. A pair of members is compared in the methods that have both. The methods disagree on it if two put it in opposite orders, each by more than any stated margin, and it's otherwise too close to tell if one is within that margin. Signs are counted likewise. A percentage is null where the mean size is within the margin. Agreement between methods doesn't show that they're right.", "quantities": [{"quantity": "the whole precursor's adsorption energy on the full layer, in eV", "methods_and_checks": ["Plane-wave PAW DFT on slabs in the DFT code. Learned potentials proposed the structures, r²SCAN+rVV10 converged them, and any other method is a single point on those. Energies have no zero-point terms. Each member has the fastest of its searched reactions, by transition-state theory at 250 °C and 10 Pa, so the sort can change along the series. A product can fall back until its by-product leaves, or until a further step uses it up, which is assumed to take a second. An H atom that splits off an arriving molecule on a metal is assumed not to return. The layer is one packing in a small periodic cell, on an ideal slab, and a missing molecule repeats in every cell. A real layer has a range of gaps, and boundaries and dirt, and can spread aside to make room. A co-reactant can also change it, as by hydrolysing a silane's remaining ligands. So these numbers don't say whether a real film grows. No barrier in a layer has been checked against a measurement. Forty cases on layers were searched again, from another seed and with twice the effort. In r²SCAN+rVV10, 76 bound states moved by 0.06 eV on average (5% of the binding), and three were lower by 0.2 to 0.9 eV. 126 reactions' tops moved by 0.15 eV (13% of their mean distance from the gas's level): 12 were lower by 0.2 to 1.3 eV, and 14 higher by 0.2 to 1.0. So the fastest rate at 250 °C moved over a hundredfold on 17 of 75 faces. Both searches share their potentials and their rules for sites, and can miss the same path. These are calculated steps on ideal slabs, and no forecast of whether or where a film grows, even where the methods agree. A rule that we built on such steps called 22 of 50 published cases of selective deposition rightly (44%), where always saying “no selectivity” gets 25."], "members": [{"member": "amorphous Al₂O₃ with 7.2 OH per nm²", "r²SCAN+rVV10": -1.62, "rev-vdW-DF2": -1.43, "optB88-vdW": -1.74, "HSE06-D3(BJ)": -1.57, "ωB97M-V": -1.66}, {"member": "bare Ru(0001)", "r²SCAN+rVV10": -1.51, "rev-vdW-DF2": -1.22, "optB88-vdW": -1.45}, {"member": "bare W(110)", "r²SCAN+rVV10": -0.6, "rev-vdW-DF2": -0.5, "optB88-vdW": -0.7}]}, {"quantity": "the energy of the fastest reaction's top on the full layer, from the reactants, in eV"}, {"quantity": "the whole precursor's adsorption energy on the layer with one molecule missing, in eV", "methods_and_checks": ["Plane-wave PAW DFT on slabs in the DFT code. Learned potentials proposed the structures, r²SCAN+rVV10 converged them, and any other method is a single point on those. Energies have no zero-point terms. Each member has the fastest of its searched reactions, by transition-state theory at 250 °C and 10 Pa, so the sort can change along the series. A product can fall back until its by-product leaves, or until a further step uses it up, which is assumed to take a second. An H atom that splits off an arriving molecule on a metal is assumed not to return. The layer is one packing in a small periodic cell, on an ideal slab, and a missing molecule repeats in every cell. A real layer has a range of gaps, and boundaries and dirt, and can spread aside to make room. A co-reactant can also change it, as by hydrolysing a silane's remaining ligands. So these numbers don't say whether a real film grows. No barrier in a layer has been checked against a measurement. Forty cases on layers were searched again, from another seed and with twice the effort. In r²SCAN+rVV10, 76 bound states moved by 0.06 eV on average (5% of the binding), and three were lower by 0.2 to 0.9 eV. 126 reactions' tops moved by 0.15 eV (13% of their mean distance from the gas's level): 12 were lower by 0.2 to 1.3 eV, and 14 higher by 0.2 to 1.0. So the fastest rate at 250 °C moved over a hundredfold on 17 of 75 faces. Both searches share their potentials and their rules for sites, and can miss the same path. These are calculated steps on ideal slabs, and no forecast of whether or where a film grows, even where the methods agree. A rule that we built on such steps called 22 of 50 published cases of selective deposition rightly (44%), where always saying “no selectivity” gets 25."], "members": [{"member": "amorphous Al₂O₃ with 7.2 OH per nm²", "note": "The full layer's own pose binds less well without the missing molecule.", "r²SCAN+rVV10": -1.47, "rev-vdW-DF2": -1.09, "optB88-vdW": -1.44, "HSE06-D3(BJ)": -1.34, "ωB97M-V": -1.58}, {"member": "bare Ru(0001)", "r²SCAN+rVV10": -1.74, "rev-vdW-DF2": -1.39, "optB88-vdW": -1.64}, {"member": "bare W(110)", "r²SCAN+rVV10": -2.54, "rev-vdW-DF2": -2.12, "optB88-vdW": -2.2}]}, {"quantity": "the energy of the fastest reaction's top on the layer with one molecule missing, from the reactants, in eV"}]}